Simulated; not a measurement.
{"series": "C at the Σ7 (21-30)[0001] symmetric tilt boundary of hcp metals", "what_changes": "the host", "about": "These values are gathered from the members' own records, and the series may have further members that aren't given here. A pair of members is compared in the methods that have both. The methods disagree on it if two put it in opposite orders, each by more than any stated margin, and it's otherwise too close to tell if one is within that margin. Signs are counted likewise. A percentage is null where the mean size is within the margin. Agreement between methods doesn't show that they're right.", "quantities": [{"quantity": "segregation energy, in eV: the guest's lowest form at the boundary less its lowest in the bulk, so negative where it's bound", "methods_and_checks": [{"for": ["Co"], "about": "In our tests on 14 cases in metals, twice the area moved the lowest segregation energy by 0.04 eV on average (6% of the mean size, and at most 0.20 eV), and the change in the work of separation by 0.05 eV on average (5% of the mean size, and at most 0.39 eV). Harder searches on other potentials found a form over 0.05 eV lower, in the bulk or at the boundary, in none of 40 random cases, and on the faces in 1 of 40. This sort missed its lab check, of segregation energies in metals. Differences between guests' enthalpies in one metal were off by 0.43 eV, or 139% of their measured size. The median of three of our higher-energy boundaries stood for a polycrystal. Ours is the lowest site's energy at 0 K, while a measurement is made hot, and averages over many sites."}, {"for": ["Ru"], "about": "r²SCAN relaxations, from a learned potential's search, with the other methods as single points on those structures, scaled to their own lattices. They're at 0 K, with one guest in a small periodic cell. In our tests on 14 cases in metals, twice the area moved the lowest segregation energy by 0.04 eV on average (6% of the mean size, and at most 0.20 eV), and the change in the work of separation by 0.05 eV on average (5% of the mean size, and at most 0.39 eV). Harder searches on other potentials found a form over 0.05 eV lower, in the bulk or at the boundary, in none of 40 random cases, and on the faces in 1 of 40. This sort missed its lab check, of segregation energies in metals. Differences between guests' enthalpies in one metal were off by 0.43 eV, or 139% of their measured size. The median of three of our higher-energy boundaries stood for a polycrystal. Ours is the lowest site's energy at 0 K, while a measurement is made hot, and averages over many sites."}], "members": [{"member": "Co"}, {"member": "Ru", "r²SCAN": -1.3, "PBEsol": -1.3, "RPBE": -1.13}]}, {"quantity": "change in the ideal work of separation, in eV for each guest, when the boundary is parted into two free faces, with the guest in its lowest form on or just under either face", "methods_and_checks": [{"for": ["Co"], "about": "In our tests on 14 cases in metals, twice the area moved the lowest segregation energy by 0.04 eV on average (6% of the mean size, and at most 0.20 eV), and the change in the work of separation by 0.05 eV on average (5% of the mean size, and at most 0.39 eV). Harder searches on other potentials found a form over 0.05 eV lower, in the bulk or at the boundary, in none of 40 random cases, and on the faces in 1 of 40. This sort passed its lab check, of the sign of a guest's effect on cohesion in metals. Most of those measurements are loose, and the size of the change is unchecked."}, {"for": ["Ru"], "about": "r²SCAN relaxations, from a learned potential's search, with the other methods as single points on those structures, scaled to their own lattices. They're at 0 K, with one guest in a small periodic cell. In our tests on 14 cases in metals, twice the area moved the lowest segregation energy by 0.04 eV on average (6% of the mean size, and at most 0.20 eV), and the change in the work of separation by 0.05 eV on average (5% of the mean size, and at most 0.39 eV). Harder searches on other potentials found a form over 0.05 eV lower, in the bulk or at the boundary, in none of 40 random cases, and on the faces in 1 of 40. This sort passed its lab check, of the sign of a guest's effect on cohesion in metals. Most of those measurements are loose, and the size of the change is unchecked."}], "members": [{"member": "Co"}, {"member": "Ru", "note": "In r²SCAN, PBEsol and RPBE, on the faces, the cell without the guest is magnetic, which may be an artefact.", "r²SCAN": -0.34, "PBEsol": -0.36, "RPBE": -0.42}]}]}